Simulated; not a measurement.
{"series": "Wet etching by HO₂⁻, as an oxidant, with 3 further water molecules: Ge–SiH₃, with H or F on the centre", "what_changes": "the number of F groups on the centre", "about": "These values are gathered from the members' own records, and the series may have further members that aren't given here. A pair of members is compared in the methods that have both. The methods disagree on it if two put it in opposite orders, each by more than any stated margin, and it's otherwise too close to tell if one is within that margin. Signs are counted likewise. A percentage is null where the mean size is within the margin. Agreement between methods doesn't show that they're right.", "quantities": [{"quantity": "the free-energy barrier at 25 °C, in kJ/mol, as the largest rise from the separate reactants, their complex or an intermediate", "methods_and_checks": ["Each cluster is a free molecule, whose name gives the bond that breaks after a dash, or as atoms 1 and 2 of its SMILES, and one step's rate isn't a film's etch rate. The functionals' values are def2-TZVPD single points by PySCF 2.15.1, in SMD water unless another continuum is named, on B3LYP-D4's structures, which a learned potential proposed, and with B3LYP-D4's vibrations. Any CCSD(T) is Psi4 1.11's DLPNO, with MP2's correction to the basis limit and ωB97M-V's solvation. The separate reactants are the cluster alone, and the etchant with its waters, each at 1 mol/L but for water, which is pure. Every method's barrier is along the path whose top is the lowest found by ωB97M-V, though it may start from a minimum beside that path, and every method's highest free energy is on that same path, which needn't be the lowest by the other methods. These calculations missed their check against measurements. ωB97M-V's barriers are 13 kJ/mol (17%) off on average for molecules in water, and order 49 of 53 clearly different pairs rightly, but its differences are about as far off as the measured ones are large. Against films' etch rates it's 27 kJ/mol (30%) off for Si, Ge and their compounds, and 44 (54%) too low for metals' oxides. It orders only 24 of 35 clear pairs of films rightly, and wrongly makes nitride faster than silica in dilute HF, and Ge slower than Si in H₂O₂.", "In our oxidations by peroxides, ωB97M-V is on average 14 kJ/mol (about 12% of the barrier) above CCSD(T) at 100 highest saddles whose O–O is over 1.7 Å, by up to 49, but on average level with it at 292 shorter ones. So a barrier with a long O–O is probably too high, and its choice between two mechanisms with unlike O–O lengths is unreliable.", "The products' complex is the lowest oxidised form that was found, which may lie further steps beyond the last saddle."], "members": [{"member": "GeH₃–SiH₃", "note": "Oxidation in several steps.", "ωB97M-V": 60.6, "PBE0-D3(BJ)": 53.6, "r²SCAN-D4": 42.9, "LC-ωPBE-D3(BJ)": 85.0, "CCSD(T)": 52.1, "ωB97M-V in C-PCM": 47.9}, {"member": "GeH₂F–SiH₃", "note": "Oxidation in several steps. Its record lists a doubt.", "ωB97M-V": 37.8, "r²SCAN-D4": 39.9, "LC-ωPBE-D3(BJ)": 67.5, "CCSD(T)": 39.2, "ωB97M-V in C-PCM": 36.4}, {"member": "GeHF₂–SiH₃", "note": "Oxidation in several steps. Its record lists a doubt.", "ωB97M-V": 59.6, "PBE0-D3(BJ)": 59.4, "r²SCAN-D4": 59.9, "LC-ωPBE-D3(BJ)": 72.4, "ωB97M-V in C-PCM": 67.1}, {"member": "GeF₃–SiH₃", "note": "Oxidation in several steps. Its record lists a doubt.", "ωB97M-V": 78.1, "PBE0-D3(BJ)": 56.2, "r²SCAN-D4": 22.6, "LC-ωPBE-D3(BJ)": 89.7, "ωB97M-V in C-PCM": 73.0}]}, {"quantity": "the path's highest free energy above the separate reactants at 25 °C, in kJ/mol", "methods_and_checks": ["Each cluster is a free molecule, whose name gives the bond that breaks after a dash, or as atoms 1 and 2 of its SMILES, and one step's rate isn't a film's etch rate. The functionals' values are def2-TZVPD single points by PySCF 2.15.1, in SMD water unless another continuum is named, on B3LYP-D4's structures, which a learned potential proposed, and with B3LYP-D4's vibrations. Any CCSD(T) is Psi4 1.11's DLPNO, with MP2's correction to the basis limit and ωB97M-V's solvation. The separate reactants are the cluster alone, and the etchant with its waters, each at 1 mol/L but for water, which is pure. Every method's barrier is along the path whose top is the lowest found by ωB97M-V, though it may start from a minimum beside that path, and every method's highest free energy is on that same path, which needn't be the lowest by the other methods. These calculations missed their check against measurements. ωB97M-V's barriers are 13 kJ/mol (17%) off on average for molecules in water, and order 49 of 53 clearly different pairs rightly, but its differences are about as far off as the measured ones are large. Against films' etch rates it's 27 kJ/mol (30%) off for Si, Ge and their compounds, and 44 (54%) too low for metals' oxides. It orders only 24 of 35 clear pairs of films rightly, and wrongly makes nitride faster than silica in dilute HF, and Ge slower than Si in H₂O₂.", "In our oxidations by peroxides, ωB97M-V is on average 14 kJ/mol (about 12% of the barrier) above CCSD(T) at 100 highest saddles whose O–O is over 1.7 Å, by up to 49, but on average level with it at 292 shorter ones. So a barrier with a long O–O is probably too high, and its choice between two mechanisms with unlike O–O lengths is unreliable.", "The products' complex is the lowest oxidised form that was found, which may lie further steps beyond the last saddle."], "members": [{"member": "GeH₃–SiH₃", "ωB97M-V": 60.6, "PBE0-D3(BJ)": 53.6, "r²SCAN-D4": 42.9, "LC-ωPBE-D3(BJ)": 85.0, "CCSD(T)": 52.1, "ωB97M-V in C-PCM": 47.9}, {"member": "GeH₂F–SiH₃", "ωB97M-V": 33.3, "r²SCAN-D4": 34.4, "LC-ωPBE-D3(BJ)": 67.5, "CCSD(T)": 39.2, "ωB97M-V in C-PCM": 23.3}, {"member": "GeHF₂–SiH₃", "ωB97M-V": 33.8, "PBE0-D3(BJ)": 36.3, "r²SCAN-D4": 31.4, "LC-ωPBE-D3(BJ)": 50.6, "ωB97M-V in C-PCM": 30.0}, {"member": "GeF₃–SiH₃", "ωB97M-V": 20.2, "PBE0-D3(BJ)": 25.4, "r²SCAN-D4": 19.1, "LC-ωPBE-D3(BJ)": 26.5, "ωB97M-V in C-PCM": 17.4}]}]}